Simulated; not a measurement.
{"series": "Pb at the Σ5 (210)[001] symmetric tilt boundary of fcc metals", "what_changes": "the host", "about": "These values are gathered from the members' own records, and the series may have further members that aren't given here. A pair of members is compared in the methods that have both. The methods disagree on it if two put it in opposite orders, each by more than any stated margin, and it's otherwise too close to tell if one is within that margin. Signs are counted likewise. A percentage is null where the mean size is within the margin. Agreement between methods doesn't show that they're right.", "quantities": [{"quantity": "segregation energy, in eV: the guest's lowest form at the boundary less its lowest in the bulk, so negative where it's bound", "methods_and_checks": [{"for": ["Al", "Cu"], "about": "r²SCAN relaxations, from a learned potential's search, with the other methods as single points on those structures, scaled to their own lattices. They're at 0 K, with one guest in a small periodic cell. In our tests on 14 cases in metals, twice the area moved the lowest segregation energy by 0.04 eV on average (6% of the mean size, and at most 0.20 eV), and the change in the work of separation by 0.05 eV on average (5% of the mean size, and at most 0.39 eV). Harder searches on other potentials found a form over 0.05 eV lower, in the bulk or at the boundary, in none of 40 random cases, and on the faces in 1 of 40. This sort missed its lab check, of segregation energies in metals. Differences between guests' enthalpies in one metal were off by 0.43 eV, or 139% of their measured size. The median of three of our higher-energy boundaries stood for a polycrystal. Ours is the lowest site's energy at 0 K, while a measurement is made hot, and averages over many sites."}, {"for": ["Ni"], "about": "In our tests on 14 cases in metals, twice the area moved the lowest segregation energy by 0.04 eV on average (6% of the mean size, and at most 0.20 eV), and the change in the work of separation by 0.05 eV on average (5% of the mean size, and at most 0.39 eV). Harder searches on other potentials found a form over 0.05 eV lower, in the bulk or at the boundary, in none of 40 random cases, and on the faces in 1 of 40. This sort missed its lab check, of segregation energies in metals. Differences between guests' enthalpies in one metal were off by 0.43 eV, or 139% of their measured size. The median of three of our higher-energy boundaries stood for a polycrystal. Ours is the lowest site's energy at 0 K, while a measurement is made hot, and averages over many sites."}], "members": [{"member": "Al", "r²SCAN": -1.27, "PBEsol": -1.02, "RPBE": -1.06}, {"member": "Ni"}, {"member": "Cu", "r²SCAN": -1.19, "PBEsol": -1.19, "RPBE": -1.01}]}, {"quantity": "change in the ideal work of separation, in eV for each guest, when the boundary is parted into two free faces, with the guest in its lowest form on or just under either face", "methods_and_checks": [{"for": ["Al", "Cu"], "about": "r²SCAN relaxations, from a learned potential's search, with the other methods as single points on those structures, scaled to their own lattices. They're at 0 K, with one guest in a small periodic cell. In our tests on 14 cases in metals, twice the area moved the lowest segregation energy by 0.04 eV on average (6% of the mean size, and at most 0.20 eV), and the change in the work of separation by 0.05 eV on average (5% of the mean size, and at most 0.39 eV). Harder searches on other potentials found a form over 0.05 eV lower, in the bulk or at the boundary, in none of 40 random cases, and on the faces in 1 of 40. This sort passed its lab check, of the sign of a guest's effect on cohesion in metals. Most of those measurements are loose, and the size of the change is unchecked."}, {"for": ["Ni"], "about": "In our tests on 14 cases in metals, twice the area moved the lowest segregation energy by 0.04 eV on average (6% of the mean size, and at most 0.20 eV), and the change in the work of separation by 0.05 eV on average (5% of the mean size, and at most 0.39 eV). Harder searches on other potentials found a form over 0.05 eV lower, in the bulk or at the boundary, in none of 40 random cases, and on the faces in 1 of 40. This sort passed its lab check, of the sign of a guest's effect on cohesion in metals. Most of those measurements are loose, and the size of the change is unchecked."}], "members": [{"member": "Al", "r²SCAN": -1.14, "PBEsol": -0.91, "RPBE": -1.08}, {"member": "Ni"}, {"member": "Cu", "r²SCAN": -1.5, "PBEsol": -1.42, "RPBE": -1.27}]}]}